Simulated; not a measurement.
{"title": "Ordered monolayers of R–SO₃H (R = butyl) on bare RuAl(110)", "method": "Plane-wave PAW DFT in VASP 6.6.1, at 0 K with no vibrations. rev-vdW-DF2 relaxed the structures, and r²SCAN+rVV10, optB88-vdW and BEEF-vdW are single points on those. The three vdW-DFs use VASP's recommended PAW datasets at 500 eV, and r²SCAN+rVV10 harder ones at 600 eV. The single points have real-space projectors, a dipole correction and on a metal a finer mesh of k-points than the relaxations. Smearing is Gaussian, of 0.15 eV on a metal and otherwise 0.03, and energies are extrapolated to none. At each density, rigid molecules with extended chains were packed from random starts, the learned potential PET-MAD-S with D3 relaxed and varied the best of those, and DFT relaxed the lowest few. The free molecule is the lowest of up to four conformers, with its chain extended. Where a layer seemed to lie too high it had a further start, which was built from a like layer with another tail or on a like face, or came from a longer search on the potential.", "known_errors": "This kind of calculation missed our marks against measured monolayers, each of which was compared at its measured density, or else at the one with the lowest energy per molecule. For 33 layers the change of work function was off by 0.5 to 0.6 eV (69 to 87%, by the functional), mostly too negative, which is about as poor as guessing one value. Only 8 of those were measured from a clean face, and there rev-vdW-DF2 was off by 0.4 eV (56%). The tilts of 22 were off by 23° (109%), mostly too large. The thicknesses of 13 were off by 18%, and the densities of 18 by 19%, both mostly too small. The energies are unchecked. A second, harder search of 55 random layers found a packing over 0.1 eV lower for 3 of them, by up to 0.3 eV (16%). It moved their changes of work function, which depend strongly on the packing, by about 0.14 eV (12%) on average, and by up to 1.6 eV. Finer k-points moved 16 layers' energies by at most 0.02 eV (0.3% on average). The layer is a perfect crystal with at most three molecules in its cell, on a flat face. So small a cell can space the heads unevenly, which overstates a layer's crowding. A real layer has disordered chains, domains and pinholes, and may rebuild the face, as thiolates do on Cu, Ag and Au by binding adatoms. The search started from the stated form of the head, with acidic protons free to move, so another form may be lower. No barrier to forming the layer, or to its falling apart, was calculated. The energies leave out the entropy that a gas loses on binding, and any solvent, so they don't by themselves say which density forms. ", "face": {"name": "bare RuAl(110)", "made": "The slab was cut from the bulk crystal, with 4 atomic layers. The lowest 2 are held at the bulk's places. It keeps the lattice constants of r²SCAN+rVV10, and was relaxed again in each layer's own cell.", "caveat": "In r²SCAN+rVV10 this slab is slightly lower with weak magnetic moments, which may be an artefact of the functional."}, "molecule": {"formula": "C₄H₁₀O₃S", "smiles": "OS(=O)(=O)CCCC", "R": "butyl"}, "equation": "R–SO₃H → RSO₃* + ½ H₂", "notation": "* marks what is on the face, and a negative energy is downhill from the clean face and the gas. A tilt is from the face's normal, and the thickness runs from the clean face's highest atom to each molecule's highest, both other than H, and is averaged over the cell's molecules. The change of work function is that of the vacuum level over the face, against that under the slab.", "layers": [{"molecules_per_nm²": 3.99, "area_per_molecule_Å²": 25.1, "molecules_in_the_cell": 1, "k_points": "9×9", "energy_of_the_equation_per_molecule_eV": {"rev-vdW-DF2": -1.88, "r²SCAN+rVV10": -1.99, "optB88-vdW": -2.12, "BEEF-vdW": -1.58}, "energy_per_area_in_rev-vdW-DF2_eV_per_nm²": -7.5, "change_of_work_function_eV": {"rev-vdW-DF2": -0.66, "r²SCAN+rVV10": -0.58, "optB88-vdW": -0.61, "BEEF-vdW": -0.48}, "work_function_of_the_clean_slab_eV": {"rev-vdW-DF2": 4.96, "r²SCAN+rVV10": 4.81, "optB88-vdW": 4.92, "BEEF-vdW": 4.91}, "tilt_of_each_tail_degrees": [37], "thickness_Å": 7.2, "gauche_bonds_within_the_cell's_tails": 0, "each_molecule's_bonds_to_the_face_Å": ["O–Ru 2.14, O–Ru 2.14"], "packings_relaxed_with_the_potential": 80, "DFT's_other_packings_above_it_eV_per_molecule": [0.02]}, {"molecules_per_nm²": 3.19, "area_per_molecule_Å²": 31.3, "molecules_in_the_cell": 2, "k_points": "5×6", "energy_of_the_equation_per_molecule_eV": {"rev-vdW-DF2": -1.9, "r²SCAN+rVV10": -2.06, "optB88-vdW": -2.13, "BEEF-vdW": -1.44}, "energy_per_area_in_rev-vdW-DF2_eV_per_nm²": -6.1, "change_of_work_function_eV": {"rev-vdW-DF2": -2.04, "r²SCAN+rVV10": -2.05, "optB88-vdW": -2.01, "BEEF-vdW": -1.91}, "work_function_of_the_clean_slab_eV": {"rev-vdW-DF2": 4.95, "r²SCAN+rVV10": 4.81, "optB88-vdW": 4.92, "BEEF-vdW": 4.91}, "tilt_of_each_tail_degrees": [89, 80], "thickness_Å": 5.1, "gauche_bonds_within_the_cell's_tails": 0, "each_molecule's_bonds_to_the_face_Å": ["O–Al 2.06, O–Ru 2.22, O–Ru 2.26", "O–Al 2.00, O–Ru 2.27, O–Ru 2.32"], "packings_relaxed_with_the_potential": 80, "DFT's_other_packings_above_it_eV_per_molecule": [0.01, 0.04, 0.09]}], "between_the_densities": {"molecules_per_nm²_with_the_lowest_energy_per_molecule": {"rev-vdW-DF2": 3.19, "r²SCAN+rVV10": 3.19, "optB88-vdW": 3.19, "BEEF-vdW": 3.99}, "one_density_is_within_0.05_eV_of_the_lowest_in_every_method": false, "energy_of_each_added_molecule_eV": {"from 3.19 to 3.99 per nm²": {"rev-vdW-DF2": -1.8, "r²SCAN+rVV10": -1.7, "optB88-vdW": -2.1, "BEEF-vdW": -2.1}}, "note": "An added molecule's energy is a small difference between two layers, which magnifies their errors several times."}, "structure_of_one_layer": {"molecules_per_nm²": 3.99, "cell_Å": [[-2.977, 4.21, 0.0], [-2.977, -4.21, 0.0], [0.0, 0.0, 36.0]], "atoms_Å": ["Ru -2.98 2.10 1.00 held", "Al -4.47 0.00 1.00 held", "Ru 0.00 0.00 3.10 held", "Al -1.49 -2.10 3.10 held", "Ru -2.98 -2.11 5.21", "Al -1.49 -0.00 5.23", "Ru -3.02 0.00 7.37", "Al -1.49 2.06 7.29", "Ru -2.98 -2.10 1.00 held", "Al -1.49 0.00 1.00 held", "Ru -2.98 0.00 3.10 held", "Al -1.49 2.10 3.10 held", "Ru -2.97 2.10 5.21", "Al -4.47 -0.00 5.22", "Ru -2.93 -4.21 7.37", "Al -1.49 -2.04 7.28", "O -3.22 0.14 9.50", "S -4.46 -0.15 10.30", "O -4.43 -1.46 10.92", "O -5.71 0.08 9.50", "C -4.47 1.12 11.55", "C -5.56 0.88 12.59", "C -5.62 2.01 13.62", "C -6.79 1.84 14.59", "H -4.63 2.07 11.00", "H -3.45 1.13 11.97", "H -6.53 0.80 12.08", "H -5.37 -0.09 13.10", "H -5.71 2.97 13.09", "H -4.66 2.04 14.18", "H -7.74 1.86 14.04", "H -6.81 2.64 15.34", "H -6.73 0.87 15.12"]}, "run_times": ["rev-vdW-DF2 relaxation of a molecule in VASP, with the learned potential PET-MAD-S choosing the steps, 3 runs (18 atoms): 219 to 421 s each on 32 vCPUs (AMD EPYC, Intel Xeon).", "single points of a molecule in VASP, in rev-vdW-DF2, optB88-vdW, BEEF-vdW (18 atoms): 311 s on 32 vCPUs (AMD EPYC).", "single points of a molecule in VASP, in r²SCAN+rVV10 (18 atoms): 372 s on 32 vCPUs (AMD EPYC).", "rev-vdW-DF2 relaxation of a molecule in VASP, with the learned potential PET-MAD-S choosing the steps (2 atoms): 160 s on 8 vCPUs (AMD EPYC).", "single points of a molecule in VASP, in rev-vdW-DF2, optB88-vdW, BEEF-vdW (2 atoms): 206 s on 8 vCPUs (AMD EPYC).", "single points of a molecule in VASP, in r²SCAN+rVV10 (2 atoms): 183 s on 8 vCPUs (AMD EPYC).", "search over packings with the learned potential PET-MAD-S and D3 (33 atoms): 152 s on 16 vCPUs (AMD EPYC).", "rev-vdW-DF2 relaxation in VASP, with the learned potential PET-MAD-S choosing the steps, 9 runs (16 to 40 atoms): 438 to 2,645 s each on 16 vCPUs (AMD EPYC, Intel Xeon).", "single points in VASP, in rev-vdW-DF2, optB88-vdW, BEEF-vdW, 4 runs (16 to 40 atoms): 1,277 to 4,123 s each on 16 vCPUs (AMD EPYC, Intel Xeon).", "single points in VASP, in r²SCAN+rVV10, 4 runs (16 to 74 atoms): 1,378 to 6,582 s each on 32 vCPUs (AMD EPYC).", "single points in VASP, in rev-vdW-DF2, with spin (33 atoms): 807 s on 16 vCPUs (AMD EPYC).", "search over packings with the learned potential PET-MAD-S and D3 (74 atoms): 437 s on 32 vCPUs (AMD EPYC).", "rev-vdW-DF2 relaxation in VASP, with the learned potential PET-MAD-S choosing the steps, 4 runs (74 atoms): 1,361 to 12,715 s each on 32 vCPUs (AMD EPYC, Intel Xeon).", "single points in VASP, in rev-vdW-DF2, optB88-vdW, BEEF-vdW, 2 runs (74 atoms): 3,116 to 4,377 s each on 32 vCPUs (Intel Xeon).", "single points in VASP, in rev-vdW-DF2, with spin (74 atoms): 1,193 s on 32 vCPUs (AMD EPYC)."]}